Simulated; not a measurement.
{"material": "amorphous Al₆₇Ta₂₆Si₇ oxide", "family": "silicate, aluminate and oxynitride glasses", "design": {"Al": 67, "Mg": 0, "Sr": 0, "La": 0, "Y": 0, "Sc": 0, "Ta": 26, "Ti": 0, "nitrogen": 0}, "nominal_atomic_percent": {"Al": 23.97, "Ta": 9.3, "Si": 2.5, "O": 64.22}, "method": "One small cell of this glass, which a learned potential quenched from the melt. r²SCAN in the DFT code relaxed the atoms without spin, in a cell whose volume the potential had set, and HSE06 was run on the result. A gap lies between a cell's highest filled and lowest empty levels at Γ, so tail and defect states count. The formation energy is from the elements' crystals and O₂ and N₂ molecules, with no correction. The quench is many orders of magnitude faster than any real melt's, and the glass has no hydrogen or pores, so a deposited film may be denser or lighter. This composition may crystallise or unmix when it is really melted.", "check_against_measurements": "None of these values has been checked against measurements.", "atoms_in_the_cell": {"Al": 19, "O": 50, "Si": 2, "Ta": 7}, "shows_crystalline_order": false, "formation_energy_ev_per_atom": -3.052, "r2scan_gap_ev": 4.154, "hse06_gap_ev": 5.324, "relaxation": {"converged": true, "steps": 5, "energy_change_ev": -0.12, "largest_force_left_ev_per_angstrom": 0.059}, "structure_from_the_learned_potential": {"cubic_cell_side_angstrom": 9.991, "positions_angstrom": {"Al": [[1.638, 3.298, 7.786], [1.71, 0.495, 9.0], [1.105, 3.635, 2.857], [6.737, 5.542, 9.845], [4.244, 4.21, 5.922], [5.046, 1.152, 1.689], [6.968, 5.805, 7.023], [0.532, 8.194, 4.331], [5.816, 5.67, 3.933], [7.607, 7.644, 3.654], [8.654, 4.772, 4.673], [8.57, 8.373, 6.571], [5.738, 7.929, 7.96], [1.596, 5.502, 5.301], [3.494, 1.792, 3.904], [6.501, 1.133, 8.915], [5.08, 1.357, 6.059], [4.177, 2.756, 8.913], [0.715, 1.328, 4.965]], "O": [[6.528, 9.264, 8.88], [8.058, 5.616, 8.648], [7.629, 5.849, 3.719], [5.537, 9.336, 1.438], [7.804, 3.265, 4.573], [1.481, 7.249, 5.502], [7.769, 1.018, 0.347], [3.46, 3.715, 7.438], [6.511, 1.652, 2.544], [7.468, 3.951, 0.391], [3.57, 0.601, 5.549], [0.052, 1.136, 9.009], [3.504, 8.18, 4.349], [8.846, 8.04, 4.851], [4.268, 8.313, 7.134], [9.337, 8.496, 0.373], [2.482, 2.069, 8.884], [0.136, 3.748, 8.905], [3.099, 7.509, 1.566], [4.354, 4.103, 0.147], [1.882, 9.488, 0.397], [2.352, 4.453, 1.999], [1.859, 9.524, 7.563], [5.749, 6.181, 8.437], [3.165, 5.031, 4.895], [0.919, 6.375, 9.67], [5.118, 1.585, 0.004], [7.005, 7.607, 6.742], [7.837, 9.009, 2.608], [0.486, 2.11, 6.627], [1.264, 9.676, 4.887], [0.375, 4.727, 4.148], [3.893, 0.312, 2.906], [5.763, 5.206, 5.722], [5.811, 7.459, 3.597], [1.173, 4.878, 6.932], [4.032, 2.575, 2.322], [1.783, 2.328, 3.957], [9.709, 7.491, 7.54], [8.849, 0.064, 6.768], [9.307, 1.088, 3.971], [0.61, 7.708, 2.681], [5.345, 1.837, 7.682], [9.861, 2.982, 1.715], [6.966, 7.048, 0.764], [7.954, 2.143, 8.115], [4.632, 2.721, 5.009], [4.986, 5.024, 2.576], [8.56, 5.304, 6.325], [6.483, 0.607, 5.33]], "Si": [[9.284, 1.349, 7.578], [3.919, 4.122, 1.731]], "Ta": [[8.85, 2.716, 0.158], [4.291, 8.39, 2.677], [7.521, 8.876, 0.757], [9.871, 5.763, 8.146], [7.519, 1.523, 4.051], [1.155, 7.848, 0.906], [2.813, 8.853, 6.079]]}}, "structure_relaxed_by_dft": {"cubic_cell_side_angstrom": 9.991, "positions_angstrom": {"Al": [[1.636, 3.313, 7.81], [1.679, 0.508, 9.018], [1.12, 3.641, 2.846], [6.737, 5.543, 9.818], [4.243, 4.207, 5.92], [5.083, 1.141, 1.704], [6.987, 5.807, 6.995], [0.533, 8.222, 4.313], [5.844, 5.639, 3.918], [7.617, 7.626, 3.629], [8.667, 4.775, 4.682], [8.571, 8.38, 6.551], [5.741, 7.923, 7.946], [1.601, 5.509, 5.31], [3.497, 1.789, 3.893], [6.488, 1.112, 8.924], [5.049, 1.343, 6.074], [4.166, 2.73, 8.923], [0.69, 1.333, 4.953]], "O": [[6.513, 9.253, 8.866], [8.061, 5.61, 8.619], [7.655, 5.837, 3.694], [5.582, 9.331, 1.461], [7.738, 3.304, 4.646], [1.471, 7.259, 5.484], [7.774, 0.984, 0.343], [3.459, 3.697, 7.435], [6.538, 1.679, 2.567], [7.479, 3.94, 0.359], [3.528, 0.603, 5.571], [0.019, 1.122, 9.015], [3.492, 8.207, 4.337], [8.851, 8.033, 4.839], [4.265, 8.301, 7.112], [9.354, 8.481, 0.376], [2.462, 2.072, 8.905], [0.116, 3.734, 8.921], [3.096, 7.546, 1.579], [4.357, 4.095, 0.141], [1.859, 9.506, 0.421], [2.371, 4.462, 1.991], [1.886, 9.536, 7.589], [5.747, 6.162, 8.403], [3.164, 5.041, 4.91], [0.928, 6.382, 9.677], [5.113, 1.566, 0.014], [7.009, 7.604, 6.731], [7.888, 8.978, 2.591], [0.47, 2.119, 6.63], [1.252, 9.689, 4.904], [0.386, 4.716, 4.158], [3.923, 0.312, 2.92], [5.773, 5.187, 5.71], [5.823, 7.434, 3.584], [1.183, 4.904, 6.958], [4.038, 2.57, 2.315], [1.781, 2.329, 3.954], [9.708, 7.509, 7.539], [8.844, 0.075, 6.75], [9.263, 1.121, 3.989], [0.592, 7.689, 2.674], [5.331, 1.829, 7.692], [9.862, 2.99, 1.707], [6.97, 7.057, 0.71], [7.941, 2.136, 8.114], [4.634, 2.706, 5.011], [5.011, 5.01, 2.552], [8.589, 5.327, 6.318], [6.447, 0.6, 5.339]], "Si": [[9.269, 1.35, 7.579], [3.935, 4.112, 1.719]], "Ta": [[8.853, 2.71, 0.157], [4.312, 8.401, 2.698], [7.537, 8.873, 0.75], [9.874, 5.789, 8.154], [7.478, 1.57, 4.106], [1.172, 7.853, 0.91], [2.796, 8.848, 6.096]]}}, "run_times": ["a learned potential's quench at 7 K/ps in LAMMPS, 4 melts to a run, 4 runs (397 to 402 atoms): 3,402 to 3,437 s each on 4 vCPUs (AMD EPYC).", "a learned potential's quench of 6 small cells in LAMMPS (78 atoms): 294 s on 4 vCPUs (AMD EPYC).", "r²SCAN relaxation, 6 runs (78 to 79 atoms): 15 to 103 s each on 16 vCPUs (AMD EPYC).", "r²SCAN single point, 6 runs (78 to 79 atoms): 5 to 10 s each on 16 vCPUs (AMD EPYC, Intel Xeon).", "HSE06 single point, 6 runs (78 to 79 atoms): 15 to 30 s each on 16 vCPUs (AMD EPYC)."]}